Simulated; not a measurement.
{"material": "Pbca ZnSb(100) on I4/mmm Sr₃Ti₂O₇(001)", "family": "junctions of semiconductors and insulators", "design": {"substrate": "Sr3Ti2O7", "film": "ZnSb", "fit": 1}, "method": "One abrupt interface between two stoichiometric slabs in vacuum, at 0 K, with the film strained to the substrate. Indices are on the axes of each space group's standard setting. Each crystal was relaxed beforehand in r²SCAN+rVV10 in VASP. The learned potential PET-MAD ranked its faces and endings, and with D3 chose the arrangement, and but for magnetic metals and some other magnets set the film's thinning and inner displacements and each slab's far face, which DFT holds as they are. r²SCAN+rVV10 in our DFT code (PAW, 480 eV, dipole correction) relaxed up to 6 Å on each side of the interface, and the same atoms of each slab alone, for up to three pairs of endings. The values are those of the pair with the highest work of separation less the cost of its two cuts, which is the potential's less what the bare slabs gain in DFT. Band edges are those of the unstrained bulk crystals in HSE06, plus any spin–orbit shift, lined up by the atoms' potentials in each slab's middle, and followed to the interface along any field there. The spin–orbit shifts of Sr₃Ti₂O₇ and ZnSb are from r²SCAN in VASP.", "check_against_measurements": {"summary": "The valence offsets were compared with published measurements on 103 pairs, whatever face was measured, and the conduction offsets on 40, many of them derived from measured gaps. They were 0.91 and 0.93 eV off (root mean square). Half of the valence offsets were within 0.38 eV, but 19 missed by over 1 eV, and the worst by 3.9 eV. Sorted afterwards, those with a face that is said to be made neutral by a partly filled plane, or with a warning of a field, did no better than predicting no change, and those with a gap of over 6 eV were about 1.2 eV off. The work and the dipole are unchecked. About a fifth of the library was added after this comparison: most of its magnets, ordered alloys and semimetals, every crystal of over 24 atoms, and those with Pr, Nd or a noble gas.", "properties": {"valence offset": {"bar": "missed, with a mean error in a change of 0.92 eV, against a bar of 0.35 and 1.76 for predicting no change", "least_change_taken_as_resolved": "0.95 eV"}, "conduction offset": {"bar": "missed, with a mean error in a change of 0.70 eV, against a bar of 0.35 and 1.42 for predicting no change", "least_change_taken_as_resolved": "0.95 eV"}}}, "known_limit": "Our DFT code often warns that a k-mesh, which is shifted off Γ, lacks the crystal's symmetry. For 107 bulk crystals with that warning, the HSE06 gaps were within 0.1 eV of VASP's. Its effect on the slabs is untested.", "warnings": ["Nothing tests how far the two crystals would react in time, or whether this interface could be grown. Other faces, endings or oxygen contents can give very different values."], "caution": "Some of these results are doubtful; see the notes after them.", "substrate": {"formula": "Sr3Ti2O7", "space_group": "I4/mmm", "lattice_lengths_A": [3.896, 3.896, 20.329], "face": "(001)", "cells_in_the_ending": 1, "outer_planes_before_relaxing": "SrO, TiO₂ at 2.0 Å", "on_the_relaxed_bare_face": "each element's outermost atom lies at a depth of 0.0 Å for O, 0.2 Å for Sr and 1.9 Å for Ti", "hse06_gap_eV": 3.45, "r2scan_rvv10_gap_without_spin_orbit_coupling_eV": 2.35, "spin_orbit_coupling_included": true, "bare_ionisation_energy_eV": 4.76, "bare_electron_affinity_eV": 1.31}, "film": {"formula": "ZnSb", "space_group": "Pbca", "lattice_lengths_A": [6.194, 7.691, 8.097], "face": "(100)", "cells_in_the_ending": 1, "outer_planes_before_relaxing": "Sb₂, Zn₂ at 0.6 Å, Zn₂ at 1.1 Å, Sb₂ at 1.8 Å", "on_the_relaxed_bare_face": "each element's outermost atom lies at a depth of 0.0 Å for Sb and 1.4 Å for Zn", "note": "The lattice lengths are the unstrained crystal's, and the bare levels the strained film's.", "hse06_gap_eV": 0.57, "r2scan_rvv10_gap_without_spin_orbit_coupling_eV": 0.43, "spin_orbit_coupling_included": true, "bare_ionisation_energy_eV": 4.73, "bare_electron_affinity_eV": 4.15}, "fit": "1 cell of ZnSb(100) on 4 of Sr₃Ti₂O₇(001), with [001] along [010], in 60.7 Å² and 160 atoms; the film is strained by +1.3% and −3.8% in the plane and +1.2% along its normal", "values": {"valence_offset_eV": 2.17, "conduction_offset_eV": -0.71, "work_of_separation_J_per_m2": 0.41, "shortest_distance_across_A": 2.14, "interface_dipole_eV": 2.13, "alignment": "straddling (type I), with the lower conduction edge in ZnSb and the higher valence edge in ZnSb"}, "standard_errors": {}, "definitions": {"valence_offset_eV": "The film's valence edge less the substrate's.", "conduction_offset_eV": "The film's conduction edge less the substrate's.", "work_of_separation_J_per_m2": "The energy to part the interface into two relaxed slabs, with the film still strained.", "shortest_distance_across_A": "The shortest distance between an atom of the substrate and one of the film.", "interface_dipole_eV": "How far joining raises the film's levels against the substrate's, from where a common vacuum level puts them."}, "search": ["the learned potential PET-MAD, with D3's dispersion, relaxed 32 placings, and has a work of separation of 0.47 J/m² for this one", "Sr₃Ti₂O₇ ends, before relaxing and in one cell of its face, in SrO, TiO₂ at 2.0 Å", "ZnSb ends, before relaxing and in one cell of its face, in Sb₂, Zn₂ at 0.6 Å, Zn₂ at 1.1 Å, Sb₂ at 1.8 Å"], "other_endings": [], "bonding": "shortest distance across 2.14 Å (Sb–O, the film's atom first); contacts within 1.17 times their covalent radii and 0.7 Å of both atoms' shortest: Sb–O 1.6 per nm² at 2.14 Å, Sb–Sr 3.3 per nm² at 3.35–3.60 Å", "structure": {"cell_A": [[7.792, 0.0, 0.0], [0.0, 7.792, 0.0], [0.0, 0.0, 60.48]], "symbols": "O Sr Ti O O Sr O O O Ti Sr O O Sr Ti O O Sr O O O Ti Sr O O Sr Ti O O Sr O O O Ti Sr O O Sr Ti O O Sr O O O Ti Sr O O Sr Ti O O Sr O O O Ti Sr O O Sr Ti O O Sr O O O Ti Sr O O Sr Ti O O Sr O O O Ti Sr O O Sr Ti O O Sr O O O Ti Sr O Sb Sb Zn Zn Zn Zn Sb Sb Sb Sb Zn Zn Zn Zn Sb Sb Sb Sb Zn Zn Zn Zn Sb Sb Sb Sb Zn Zn Zn Zn Sb Sb Sb Sb Zn Zn Zn Zn Sb Sb Sb Sb Zn Zn Zn Zn Sb Sb Sb Sb Zn Zn Zn Zn Sb Sb Sb Sb Zn Zn Zn Zn Sb Sb", "substrate_atoms": 96, "positions_from_the_learned_potential_A": [[3.89, 3.89, 7.72], [1.96, 1.95, 7.92], [0.01, 0.0, 9.63], [3.89, 1.95, 9.67], [1.95, 3.89, 9.67], [1.95, 1.95, 11.65], [7.79, 7.79, 11.64], [0.0, 1.95, 13.58], [1.95, 0.0, 13.58], [0.0, 0.0, 13.61], [1.95, 1.95, 15.37], [0.0, 0.0, 15.56], [1.95, 1.95, 17.85], [0.0, 0.0, 18.04], [1.95, 1.95, 19.81], [1.95, 3.9, 19.84], [3.9, 1.95, 19.84], [7.79, 0.0, 21.79], [1.95, 1.97, 21.76], [2.03, 0.0, 23.67], [7.79, 1.86, 23.73], [1.92, 1.95, 23.79], [7.77, 0.01, 25.56], [1.95, 1.87, 25.67], [3.89, 7.79, 7.72], [1.96, 5.85, 7.92], [0.01, 3.9, 9.63], [3.89, 5.84, 9.67], [1.95, 7.79, 9.67], [1.95, 5.85, 11.65], [7.79, 3.89, 11.64], [0.0, 5.84, 13.58], [1.95, 3.9, 13.58], [0.0, 3.9, 13.61], [1.95, 5.84, 15.37], [0.0, 3.9, 15.56], [1.95, 5.84, 17.85], [0.0, 3.9, 18.04], [1.95, 5.84, 19.81], [1.95, 7.79, 19.84], [3.9, 5.84, 19.84], [7.79, 3.9, 21.78], [1.95, 5.82, 21.76], [1.86, 3.9, 23.78], [0.0, 5.93, 23.74], [1.92, 5.86, 23.79], [7.73, 3.89, 25.54], [2.0, 5.94, 25.66], [7.79, 3.89, 7.72], [5.85, 1.95, 7.92], [3.9, 0.0, 9.63], [7.79, 1.95, 9.67], [5.84, 3.89, 9.67], [5.85, 1.95, 11.65], [3.89, 7.79, 11.64], [3.9, 1.95, 13.58], [5.84, 0.0, 13.58], [3.9, 0.0, 13.61], [5.84, 1.95, 15.37], [3.9, 0.0, 15.56], [5.84, 1.95, 17.85], [3.9, 0.0, 18.04], [5.84, 1.95, 19.81], [5.84, 3.9, 19.84], [7.79, 1.95, 19.84], [3.89, 0.0, 21.78], [5.84, 1.92, 21.76], [5.76, 7.79, 23.78], [3.89, 2.04, 23.74], [5.82, 1.97, 23.8], [3.83, 0.03, 25.54], [5.85, 2.02, 25.67], [7.79, 7.79, 7.72], [5.85, 5.85, 7.92], [3.9, 3.9, 9.63], [7.79, 5.84, 9.67], [5.84, 7.79, 9.67], [5.85, 5.85, 11.65], [3.89, 3.89, 11.64], [3.9, 5.84, 13.58], [5.84, 3.9, 13.58], [3.9, 3.9, 13.61], [5.84, 5.84, 15.37], [3.9, 3.9, 15.56], [5.84, 5.84, 17.85], [3.9, 3.9, 18.04], [5.84, 5.84, 19.81], [5.84, 7.79, 19.84], [7.79, 5.84, 19.84], [3.89, 3.9, 21.79], [5.86, 5.86, 21.76], [5.93, 3.89, 23.67], [3.9, 5.76, 23.73], [5.82, 5.85, 23.8], [3.87, 3.91, 25.56], [5.88, 5.75, 25.67], [5.36, 3.18, 52.76], [1.47, 0.65, 52.76], [2.97, 6.84, 51.42], [6.86, 4.77, 51.41], [5.67, 1.18, 51.1], [1.76, 2.64, 51.1], [3.72, 4.42, 50.78], [7.62, 7.19, 50.79], [7.61, 3.19, 49.33], [3.71, 0.63, 49.33], [1.6, 6.89, 48.67], [5.49, 4.71, 48.66], [7.44, 0.8, 48.22], [3.54, 3.01, 48.22], [1.49, 4.5, 47.54], [5.39, 7.1, 47.54], [5.4, 3.2, 46.19], [1.5, 0.61, 46.2], [3.56, 6.89, 45.53], [7.46, 4.71, 45.53], [5.53, 0.81, 45.07], [1.62, 2.99, 45.07], [3.68, 4.49, 44.4], [7.59, 7.09, 44.41], [7.58, 3.2, 43.06], [3.68, 0.6, 43.06], [1.62, 6.89, 42.39], [5.52, 4.71, 42.39], [7.46, 0.81, 41.94], [3.56, 2.99, 41.93], [1.49, 4.5, 41.26], [5.39, 7.1, 41.27], [5.4, 3.2, 39.92], [1.5, 0.61, 39.93], [3.56, 6.89, 39.26], [7.46, 4.71, 39.25], [5.53, 0.81, 38.8], [1.62, 2.99, 38.79], [3.68, 4.49, 38.13], [7.59, 7.09, 38.13], [7.58, 3.2, 36.79], [3.68, 0.6, 36.79], [1.62, 6.89, 36.12], [5.52, 4.71, 36.12], [7.46, 0.81, 35.67], [3.56, 2.99, 35.66], [1.49, 4.5, 34.99], [5.39, 7.1, 35.0], [5.41, 3.18, 33.71], [1.52, 0.64, 33.71], [3.53, 6.91, 32.99], [7.42, 4.69, 32.99], [5.5, 0.8, 32.56], [1.61, 3.01, 32.56], [3.75, 4.52, 31.9], [7.65, 7.08, 31.91], [7.66, 3.28, 30.43], [3.77, 0.53, 30.43], [1.8, 6.58, 30.15], [5.7, 5.03, 30.15], [6.85, 0.86, 29.85], [2.97, 2.94, 29.84], [1.52, 4.6, 28.49], [5.42, 7.01, 28.47]], "relaxed_positions_A": [[3.89, 3.89, 7.72], [1.96, 1.95, 7.92], [0.01, 0.0, 9.63], [3.89, 1.95, 9.67], [1.95, 3.89, 9.67], [1.95, 1.95, 11.65], [7.79, 7.79, 11.64], [0.0, 1.95, 13.58], [1.95, 0.0, 13.58], [0.0, 0.0, 13.61], [1.95, 1.95, 15.37], [0.0, 0.0, 15.56], [1.95, 1.95, 17.85], [0.0, 0.0, 18.04], [1.95, 1.95, 19.81], [1.95, 3.9, 19.84], [3.9, 1.95, 19.84], [7.81, 0.03, 21.78], [1.94, 1.99, 21.76], [1.95, 0.01, 23.63], [7.78, 1.95, 23.73], [1.93, 1.95, 23.78], [7.82, -0.0, 25.57], [1.95, 1.84, 25.65], [3.89, 7.79, 7.72], [1.96, 5.85, 7.92], [0.01, 3.9, 9.63], [3.89, 5.84, 9.67], [1.95, 7.79, 9.67], [1.95, 5.85, 11.65], [7.79, 3.89, 11.64], [0.0, 5.84, 13.58], [1.95, 3.9, 13.58], [0.0, 3.9, 13.61], [1.95, 5.84, 15.37], [0.0, 3.9, 15.56], [1.95, 5.84, 17.85], [0.0, 3.9, 18.04], [1.95, 5.84, 19.81], [1.95, 7.79, 19.84], [3.9, 5.84, 19.84], [7.82, 3.87, 21.78], [1.98, 5.81, 21.77], [1.96, 3.9, 23.8], [-0.01, 5.85, 23.73], [1.94, 5.85, 23.8], [7.78, 3.86, 25.55], [1.92, 5.99, 25.65], [7.79, 3.89, 7.72], [5.85, 1.95, 7.92], [3.9, 0.0, 9.63], [7.79, 1.95, 9.67], [5.84, 3.89, 9.67], [5.85, 1.95, 11.65], [3.89, 7.79, 11.64], [3.9, 1.95, 13.58], [5.84, 0.0, 13.58], [3.9, 0.0, 13.61], [5.84, 1.95, 15.37], [3.9, 0.0, 15.56], [5.84, 1.95, 17.85], [3.9, 0.0, 18.04], [5.84, 1.95, 19.81], [5.84, 3.9, 19.84], [7.79, 1.95, 19.84], [3.87, 0.03, 21.78], [5.84, 1.92, 21.78], [5.85, 7.77, 23.86], [3.89, 1.96, 23.72], [5.83, 1.95, 23.81], [3.78, 0.07, 25.53], [5.82, 2.03, 25.67], [7.79, 7.79, 7.72], [5.85, 5.85, 7.92], [3.9, 3.9, 9.63], [7.79, 5.84, 9.67], [5.84, 7.79, 9.67], [5.85, 5.85, 11.65], [3.89, 3.89, 11.64], [3.9, 5.84, 13.58], [5.84, 3.9, 13.58], [3.9, 3.9, 13.61], [5.84, 5.84, 15.37], [3.9, 3.9, 15.56], [5.84, 5.84, 17.85], [3.9, 3.9, 18.04], [5.84, 5.84, 19.81], [5.84, 7.79, 19.84], [7.79, 5.84, 19.84], [3.87, 3.87, 21.79], [5.82, 5.88, 21.82], [5.84, 3.92, 23.72], [3.93, 5.84, 23.84], [5.85, 5.84, 23.69], [3.91, 3.87, 25.56], [6.04, 5.68, 25.9], [5.48, 2.75, 52.54], [1.59, 0.22, 52.55], [3.09, 6.41, 51.21], [6.99, 4.34, 51.2], [5.79, 0.76, 50.88], [1.89, 2.21, 50.89], [3.84, 3.99, 50.57], [7.74, 6.77, 50.57], [7.73, 2.76, 49.11], [3.83, 0.2, 49.12], [1.72, 6.47, 48.45], [5.61, 4.28, 48.44], [7.56, 0.37, 48.01], [3.66, 2.59, 48.0], [1.62, 4.08, 47.32], [5.52, 6.68, 47.33], [5.52, 2.78, 45.98], [1.62, 0.18, 45.99], [3.68, 6.46, 45.32], [7.58, 4.28, 45.31], [5.65, 0.38, 44.85], [1.74, 2.56, 44.85], [3.8, 4.07, 44.19], [7.71, 6.67, 44.19], [7.7, 2.77, 42.85], [3.8, 0.17, 42.85], [1.74, 6.46, 42.18], [5.64, 4.28, 42.18], [7.58, 0.38, 41.72], [3.68, 2.56, 41.72], [1.62, 4.08, 41.05], [5.52, 6.68, 41.05], [5.52, 2.78, 39.71], [1.62, 0.18, 39.72], [3.68, 6.46, 39.05], [7.58, 4.28, 39.04], [5.65, 0.38, 38.58], [1.74, 2.56, 38.58], [3.8, 4.07, 37.92], [7.71, 6.67, 37.92], [7.7, 2.77, 36.58], [3.8, 0.17, 36.58], [1.74, 6.46, 35.91], [5.64, 4.28, 35.91], [7.58, 0.38, 35.45], [3.68, 2.56, 35.45], [1.62, 4.08, 34.78], [5.52, 6.68, 34.78], [5.55, 2.78, 33.49], [1.61, 0.2, 33.48], [3.68, 6.59, 32.76], [7.58, 4.25, 32.74], [5.66, 0.4, 32.36], [1.74, 2.56, 32.28], [3.89, 4.16, 31.72], [7.75, 6.64, 31.65], [7.74, 2.74, 30.15], [4.01, 0.11, 30.23], [2.0, 6.2, 29.99], [5.77, 4.52, 29.8], [6.78, 0.28, 29.48], [3.09, 2.47, 29.77], [1.72, 4.16, 28.4], [5.51, 6.35, 27.87]], "largest_force_eV_per_A": 0.031}, "notes_on_the_results": {"warnings": ["The comparison with measurements had no search of the whole zone, and took every spin–orbit shift from r²SCAN, so it doesn't test how the edges of ZnSb are found here."]}, "run_times": ["structure search with the learned potential PET-MAD and D3 (160 atoms): 267 s on 16 vCPUs (AMD EPYC).", "r²SCAN+rVV10 potentials and edges of a bulk crystal in our DFT code, 2 runs (12 to 16 atoms): 7 to 9 s each on 16 vCPUs (AMD EPYC).", "HSE06 band edges of a bulk crystal in our DFT code, 2 runs (12 to 16 atoms): 14 to 23 s each on 16 vCPUs (AMD EPYC).", "r²SCAN+rVV10 relaxation of a slab in our DFT code, 4 runs (64 to 160 atoms): 94 to 1,637 s each on 16 vCPUs (Intel Xeon).", "r²SCAN+rVV10 single point of a slab in our DFT code, 3 runs (64 to 160 atoms): 298 to 523 s each on 16 vCPUs (AMD EPYC, Intel Xeon).", "HSE06 band edges of Sr₃Ti₂O₇, at listed points and over the zone, in our DFT code (12 atoms): 17 s on 16 vCPUs (AMD EPYC).", "HSE06 band edges of ZnSb, at listed points and over the zone, in our DFT code (16 atoms): 21 s on 16 vCPUs (AMD EPYC)."]}